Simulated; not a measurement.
{"title": "Diffusion of Si through Nb₄N₃, as an interstitial", "series": ["Guests in Nb₄N₃, between the sites", "Si in conducting nitrides, between the sites"], "method": "Plane-wave PAW DFT in our DFT code, in a neutral periodic cell of the ideal crystal, of fixed size, at 0 K, with no zero-point energy or spin–orbit coupling. The learned potentials PET-MAD-S 1.6 and PET-OMat-S 1.0 proposed starting structures, and give none of the values. r²SCAN relaxed them with quicker settings: a 2×2×2 k-mesh, a smearing of 0.2 eV, coarser grids, larger cores for a host's late metals, and plane waves that fade out around 390 eV. r²SCAN's energies are single points at those structures, on a 6×6×6 mesh (interpolated from a coarser one) with that cutoff at 510 eV and a search for lower electronic and magnetic states, and are extrapolated from a smearing of 0.1 eV to none. PBEsol, RPBE and optB86b-vdW gave single points on the coarse mesh, with spin only where r²SCAN has moments and with those structures stretched to each one's own lattice, and take r²SCAN's correction for the mesh. HSE06 did likewise at r²SCAN's lattice, for r²SCAN's lowest form and highest saddle alone, though a hybrid on so coarse a mesh is unreliable in a conductor.", "search": "As the barrier was high, each potential first led a narrow search of its own. Since a low form had been set aside, a wider search let a displaced atom go about 6.1 Å from the guest, in place of 4.7. That one is kept, and with the quicker settings its highest saddle lay 0.37 eV lower in r²SCAN. In it the potential found 26 forms and tried 108 paths between them. Over all the searches, r²SCAN made 75 relaxations, screened the saddles that could matter by single points, and made 48 climbing-image elastic bands, from bent starts. No saddle's vibrations were calculated. The search lets the guest push out a host atom that stays near, but adds no other defect to the ideal crystal. This is diffusion through the perfect lattice, while in a real film grain boundaries are often much faster.", "definitions": "The migration barrier is the highest saddle of the lowest path found on which the guest can travel without end, over the defect's lowest form. The highest saddle over the guest's own element is the solution energy plus the barrier. The guest comes from diamond-cubic Si. A relaxation volume is by how much the defect would swell the crystal at a fixed shape (which the bulk modulus also assumes), and directions are on the conventional cell's three axes.", "known_errors": "Interstitials' barriers in compounds haven't been checked against measurements. In tests, a final mesh 1.6 times as dense moved 9 barriers by 0.01 eV on average (0.4% of their size, and 0.03 eV at most), and 21 vacancies' formation energies by 0.03 eV on average (1.4% of their size, and 0.13 eV at most). Cells of twice the size moved 14 barriers by 0.09 eV on average (3.0% of their size, and 0.39 eV at most), and 12 vacancies' formation energies by 0.07 eV on average (2.3% of their size, and 0.29 eV at most). VASP in our DFT code's place moved 7 barriers by 0.01 eV on average (0.3% of their size, and 0.02 eV at most), and 4 vacancies' formation energies by 0.01 eV on average (0.3% of their size, and 0.02 eV at most). The search can miss a lower path or form. Of 53 routes that a test searched again, twice as hard and with other potentials, 4 ended with a saddle or a resting form over 0.1 eV lower, and 2 with one that much higher, by up to 23% of the barrier. ", "host": {"name": "Nb₄N₃", "structure": "Nb₄N₃ type, which is rock salt with ordered vacancies on a quarter of the nitrogen sites", "space_group": "I4/mmm (139)", "r²SCAN lattice constants, Å": [4.396, 4.396, 8.615], "r²SCAN bulk modulus, GPa": 299, "supercell": "112 sites, at least 12.31 Å from their images", "formation energy, eV per atom": {"r²SCAN": -1.13, "PBEsol": -1.17, "RPBE": -0.84, "optB86b-vdW": -1.16}, "r²SCAN mean Bader charges, e": {"Nb": 1.36, "N": -1.82}, "r²SCAN chemical potentials, in eV from the pure elements'": {"Nb-rich (where N vacancies cost nothing)": {"Nb": -0.1, "N": -2.51}, "N-rich (where Nb vacancies cost nothing)": {"Nb": -1.73, "N": -0.34}}}, "values": {"migration barrier, eV": {"r²SCAN": 3.3, "PBEsol": 3.66, "RPBE": 3.33, "optB86b-vdW": 3.53, "HSE06": 3.4}, "solution energy, eV": {"r²SCAN": 3.23, "PBEsol": 2.84, "RPBE": 2.94, "optB86b-vdW": 2.89}, "highest saddle over the guest's own element, eV": {"r²SCAN": 6.53, "PBEsol": 6.5, "RPBE": 6.26, "optB86b-vdW": 6.42}, "directions": "That barrier is for travel within the (0 0 1) plane or any equivalent.", "migration barrier in all three dimensions (an upper bound), eV": {"r²SCAN": 3.9, "PBEsol": 4.08, "RPBE": 3.63, "optB86b-vdW": 3.97}, "agreement": "r²SCAN, PBEsol, RPBE and optB86b-vdW put the migration barrier from 3.30 to 3.66 eV, a spread of 11% of r²SCAN's value."}, "rates": {"about": "Each is log₁₀ of a rate in s⁻¹, as ν exp(−E/kT) with that functional's energy. ν is 6.8 THz, the frequency in a sine-shaped well of the limiting hop's r²SCAN height, length and mass. That leaves out the entropy and the number of equivalent hops, which can add two or more decades, and an error of 0.1 eV is 0.75 decades at 400 °C.", "one interstitial's passages over the highest saddle": {"100 °C": {"r²SCAN": -31.8, "PBEsol": -36.6, "RPBE": -32.1, "optB86b-vdW": -34.9}, "400 °C": {"r²SCAN": -11.9, "PBEsol": -14.6, "RPBE": -12.1, "optB86b-vdW": -13.6}, "800 °C": {"r²SCAN": -2.7, "PBEsol": -4.4, "RPBE": -2.8, "optB86b-vdW": -3.8}}}, "the lowest form, in r²SCAN": {"form": "The guest lies off the sites, 2.08 Å from the nearest.", "guest's nearest atoms' distances, Å": {"Nb": [2.34, 2.34, 2.39, 2.39, 2.39, 2.39]}, "guest's Bader charge, e": -0.8, "guest's Bader volume, Å³": 14.2, "guest's moment, μB": 0.0, "relaxation volume, Å³": 13.3, "atoms around the guest (x y z from it, Å)": "Nb -0.01 -0.02 -2.34; Nb 0.00 0.01 2.34; Nb 0.00 2.39 0.00; Nb 0.00 -2.39 0.00; Nb 2.39 0.00 0.00; Nb -2.39 0.00 0.00; N 0.00 2.22 -2.18; N 2.23 0.00 2.17; N 2.22 0.00 -2.18; N -2.23 0.00 2.17; N 0.00 -2.22 2.18; N 0.00 2.23 2.17; N -2.23 0.00 -2.17; N 0.00 -2.23 -2.17; N 2.21 2.21 0.00; N -2.21 2.21 0.00; N 2.21 -2.22 0.00; N -2.22 -2.22 0.00"}, "the highest saddle, in r²SCAN": {"on a hop in which": "the guest moves 3.0 Å", "guest's nearest atoms' distances, Å": {"Nb": [2.19, 2.2, 2.52, 2.57, 2.57, 2.62], "N": [2.79, 2.8, 2.83, 2.85]}, "guest's Bader charge, e": -0.37, "guest's Bader volume, Å³": 13.6, "guest's moment, μB": 0.0, "relaxation volume, Å³": 16.7, "atoms around the guest (x y z from it, Å)": "Nb -1.60 0.04 1.50; Nb 1.64 0.04 -1.46; Nb -1.02 2.08 -0.98; Nb -1.02 -2.13 -1.01; Nb 1.09 -2.08 1.05; Nb 1.09 2.13 1.06; N -1.15 -2.22 1.25; N 1.26 -2.23 -1.12; N 1.25 2.30 -1.09; N -1.15 2.28 1.27; Nb -1.02 0.00 -3.03; Nb -3.17 0.02 -0.97; Nb 1.10 0.03 3.19"}, "path": {"about": "Energies here are r²SCAN's with the quicker settings, over form A, which is the lowest with the final ones. These hops can be repeated without end, and each round advances the guest by 4.4 Å along [0 1 0] on average.", "forms": {"A": {"energy, eV": 0.0, "form": "The guest lies off the sites, 2.08 Å from the nearest."}, "B": {"energy, eV": 0.95, "form": "The guest lies off the sites, 2.07 Å from the nearest. Empty or shared site: N (3.1 Å from the guest). An atom of N (5.3 Å from the guest) lies off the sites, 2.13 Å from an atom of Nb."}, "C": {"energy, eV": 1.46, "form": "The guest is on a site of N, 0.11 Å from its centre. An atom of N (3.1 Å from the guest) lies off the sites, 2.14 Å from an atom of Nb."}}, "hops": [{"from": "A", "to": "B", "in which": "an atom of N moves 3.08 Å", "top, eV": 3.12}, {"from": "B", "to": "C", "in which": "the guest moves 3.0 Å", "top, eV": 3.38}, {"from": "C", "to": "B", "in which": "the guest moves 3.0 Å", "top, eV": 3.38}, {"from": "B", "to": "A", "in which": "an atom of N moves 3.08 Å", "top, eV": 3.12}]}, "run_times": ["r²SCAN relaxation of the perfect supercell, in our DFT code (112 atoms): 61 s on 16 vCPUs (AMD EPYC).", "r²SCAN single points at the full cutoff, on the fine mesh with a search for lower electronic states, and on the coarse mesh, in our DFT code (112 atoms): 877 s on 16 vCPUs (AMD EPYC).", "single points in PBEsol, RPBE, optB86b-vdW, in our DFT code (112 atoms): 143 s on 8 vCPUs (AMD EPYC).", "relaxations of a reference crystal or molecule in each functional, in our DFT code, 8 runs (1 to 8 atoms): 6 to 106 s each on 8 vCPUs (AMD EPYC).", "a search for forms and paths with the learned potential PET-OMat-S 1.0, which only proposes structures, 2 runs (113 atoms): 1,993 to 2,246 s each on 8 vCPUs (AMD EPYC, Intel Xeon).", "a stretch of the search for the lowest path, which is many r²SCAN relaxations and elastic bands, in our DFT code, 6 runs (113 atoms): 2,753 to 5,946 s each on 16 vCPUs (AMD EPYC, Intel Xeon).", "a stretch of the search for the lowest path, which is many r²SCAN relaxations and elastic bands, in our DFT code, 3 runs (113 atoms): 241 to 499 s each on one H100.", "a search for forms and paths with the learned potential PET-MAD-S 1.6, which only proposes structures (113 atoms): 1,763 s on 8 vCPUs (Intel Xeon).", "r²SCAN single points at the full cutoff, on the fine mesh with a search for lower electronic states, and on the coarse mesh, in our DFT code, 5 runs (113 atoms): 44 to 48 s each on one H100.", "single points in PBEsol, RPBE, optB86b-vdW, in our DFT code (113 atoms): 29 s on one H100.", "single points in HSE06, in our DFT code (113 atoms): 45 s on one H100."]}